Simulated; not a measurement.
{"reaction": "Ti(CH3CH(CH3)O)4 + N2H4 → Ti(CH3CH(CH3)O)3(NH2NH) + CH3CH(CH3)OH", "what": "Protolysis in the gas: the NH2NH of N2H4 takes the place of CH3CH(CH3)O on Ti, and that leaves with its H.", "abbreviations": {"CH3CH(CH3)O": "isopropoxide"}, "about": "One reaction of two uncharged molecules in the gas. The first is a precursor for atomic layer or chemical vapour deposition, a fragment of one or the product of its earlier exchanges, and the other a co-reactant, etchant, by-product or radical that it may meet. Such reactions run where doses overlap, and are only analogues of those on a surface. The reaction was listed by rule, so the same pair may react faster in another way, and its molecules may never have been made. Each is taken as a monomer, though some, such as BH3 and many of Al's, dimerise. Formulas show which atoms are joined, and no multiple bonds.", "method": {"program": "PySCF 2.15.1, in Gaussian basis sets with density fitting. Elements beyond Kr have scalar-relativistic core potentials, and lighter ones no relativity.", "search": "The learned potential OrbMol-v2 searched each molecule's shapes, conformers and spins. It sought the path from random guesses with the bonds half made, and by drawing the free molecules together, and followed each saddle down on both sides. Isomers of one complex are taken to interconvert freely.", "structures": "The lowest few forms of each molecule and the lowest path's saddles were relaxed in ωB97X-D3(BJ), in def2-TZVP with def2-SVP on C and H. So were that path's intermediates, and the reactants' complex and the deepest one where the potential binds them by over 34 kJ/mol, in one whole spin. That functional also gave the harmonic vibrations (by finite differences), the dipoles, the Mayer bond orders and the Hirshfeld charges, whose free atoms are spherical, spin-restricted Hartree–Fock ones.", "energies": "Single points on those structures in def2-TZVPD, with no counterpoise correction. ωB97M-V is the main method, and each molecule has the spin that is lowest in it. Open shells are unrestricted, and so is a singlet saddle, pair's complex or molecule with a partly filled d shell, where ωB97X-D3(BJ) finds that lower. Those states were tested for stability only in that functional, from which the others start. The d⁰ molecules of Cr, Ru and Os were tested too, unless a doubt says otherwise, but are taken as open shells only where all four functionals prefer that by 8 kJ/mol or more, since exact exchange favours it. Other singlet molecules are restricted and untested. r²SCAN has no exact exchange, and usually puts barriers too low. Spin–orbit coupling is left out, but for the levels of free O, OH and halogen atoms, which are from separate first-order PBE0 runs in our DFT code.", "thermal_terms": "Ideal gases at 1 bar, of rigid rotors with unscaled harmonic vibrations, each in one conformer. The entropy of modes under about 100 cm⁻¹ is damped by Grimme's formula. All the methods share these terms.", "rates": "Transition-state theory from the free reactants over each saddle, with Eckart's tunnelling. That is in series with their meeting, as hard spheres 5 Å across, and with the products' parting, by detailed balance with such a meeting (or for a single product, with its falling apart at kT/h). They're forward rates, in the limit of high pressure, with any complex in a steady state. An error of 10 kJ/mol changes one eightfold at 300 °C. The shared entropies' error can be tenfold too, and isn't in the spread."}, "known_errors": ["Against measurements on small molecules, ωB97M-V missed three of our five marks. Its reaction enthalpies are off by 7 kJ/mol on average (8%) in 27 cases with no transition metal, which passed, and by 20 (24%) in 14 with one, which missed. Its 16 rates of abstraction are off threefold on average, which passed. Its 12 other rates are off twentyfold, and their changes between like cases by 106%, which missed. The worst are its only two of transition metals: Ti(NMe2)4 with NH3 is ten million times too slow, for no known reason, and Fe(CO)4 with H2, which changes spin, 20,000 times too fast. Its 20 activation energies are off by 7 kJ/mol (42%), which missed. In that order CCSD(T), which lacks that Ti case, is off by 6%, 16%, elevenfold, eightfold and 21%. Four more cases have no calculated rate. Nearly all the rates are of silanes and germanes, and none is of Mo, W, Ru, Rh or Ir, nor of an exchange between centres, a silylation, an addition to an oxo or a transfer of O.", "In 47 random cases with a rate, most of them small, a separate search from other random starts gave one over ten times higher in 1 (2%), by 300,000 times, and over ten times lower in 2.", "DFT refines only the potential's lowest saddle for a stage, unless that fails. "], "molecules": {"Ti(CH3CH(CH3)O)4": {"spin": "singlet", "reacting_bonds": ["Ti–O 1.80 Å, order 0.97"], "dipole_D": 1.96, "symmetry_number": 1}, "N2H4": {"spin": "singlet", "reacting_bonds": ["H–N 1.02 Å, order 0.99"], "dipole_D": 2.04, "symmetry_number": 2}, "Ti(CH3CH(CH3)O)3(NH2NH)": {"spin": "singlet", "reacting_bonds": ["Ti–N 1.92 Å, order 0.92; summed over that group's 2 donor atoms, 1.32"], "dipole_D": 2.18, "symmetry_number": 1}, "CH3CH(CH3)OH": {"spin": "singlet", "reacting_bonds": ["H–O 0.96 Å, order 0.98"], "dipole_D": 1.7, "symmetry_number": 1}}, "reaction_enthalpy_at_298_K_kJ_mol": {"ωB97M-V": 44.4, "PW6B95-D3(BJ)": 45.0, "PBE0-D3(BJ)": 45.1, "r²SCAN-D4": 43.8, "range": "1.3 kJ/mol, 3% of their mean size", "signs": "agree"}, "of_which_zero_point_kJ_mol": -1.7, "reaction_entropy_at_298_K_J_mol_K": 10.7, "ωB97M-V_reaction_free_energy_at_1_bar_kJ_mol": {"100 °C": 39.5, "200 °C": 36.7, "300 °C": 33.7, "400 °C": 30.3}, "paths": [{"whole_spin": "singlet", "tries": 200, "path": "The lowest found. A lower one may exist.", "stages": [{"saddle_between": "the reactants' complex and the products' complex, by descents on the potential, whose saddle is like this one", "imaginary_mode_cm-1": "1088i", "enthalpy_over_the_free_reactants_at_298_K_kJ_mol": {"ωB97M-V": 29.9, "PW6B95-D3(BJ)": 35.9, "PBE0-D3(BJ)": 28.2, "r²SCAN-D4": 18.4, "range": "17.5 kJ/mol, 62% of their mean size", "signs": "agree"}, "of_which_zero_point_kJ_mol": -5.4, "entropy_at_298_K_J_mol_K": -194.1, "parting": ["Ti–O 2.14 Å, order 0.48", "H–N 1.28 Å, order 0.44"], "forming": ["Ti–N 2.12 Å, order 0.60; summed over that group's 2 donor atoms, 0.90", "H–O 1.20 Å, order 0.48"], "charge_on_the_first_reactants_atoms_e": -0.16, "structure_Å": "Ti 0.00 0.00 0.00; C -2.26 0.50 2.75; H -2.58 -0.19 1.96; H -1.80 -0.09 3.56; H -3.15 1.01 3.15; C -1.26 1.51 2.19; H -1.75 2.08 1.38; C -0.76 2.48 3.25; H -0.26 1.93 4.07; H -0.03 3.19 2.82; H -1.59 3.06 3.69; O -0.15 0.82 1.63; C -3.15 1.42 -2.29; H -3.80 1.16 -3.15; H -3.79 1.79 -1.47; H -2.48 2.24 -2.60; C -2.34 0.21 -1.83; H -1.69 -0.12 -2.66; C -3.22 -0.95 -1.38; H -2.60 -1.77 -1.00; H -3.89 -0.62 -0.56; H -3.84 -1.32 -2.21; O -1.50 0.61 -0.77; C 0.13 -2.54 2.61; H 0.44 -1.53 2.91; H -0.94 -2.65 2.81; H 0.68 -3.28 3.22; C 0.41 -2.75 1.12; H 1.50 -2.65 0.95; C -0.03 -4.13 0.63; H 0.48 -4.93 1.19; H 0.19 -4.25 -0.44; H -1.12 -4.24 0.77; O -0.25 -1.76 0.36; C 2.54 -1.45 -3.30; H 2.18 -0.90 -4.19; H 3.34 -0.86 -2.83; H 2.97 -2.41 -3.63; C 1.38 -1.67 -2.33; H 1.76 -2.22 -1.45; C 0.26 -2.50 -2.96; H -0.13 -1.99 -3.85; H 0.61 -3.50 -3.25; H -0.57 -2.61 -2.24; O 0.85 -0.42 -1.92; N 2.23 0.14 0.53; H 3.13 -0.25 0.29; H 2.21 0.51 1.48; N 1.76 1.11 -0.41; H 1.57 0.43 -1.47; H 2.07 2.05 -0.22"}], "lowest_complexes_found": [{"what": "the reactants' complex", "enthalpy_over_the_free_reactants_at_298_K_kJ_mol": {"ωB97M-V": -58.1, "PW6B95-D3(BJ)": -50.7, "PBE0-D3(BJ)": -52.5, "r²SCAN-D4": -58.7, "range": "8.0 kJ/mol, 15% of their mean size", "signs": "agree"}, "entropy_at_298_K_J_mol_K": -169.6, "parting": ["Ti–O 1.84 Å, order 0.89", "H–N 1.02 Å, order 0.97"], "forming": ["Ti–N 2.35 Å, order 0.34; summed over that group's 2 donor atoms, 0.38", "H–O 2.11 Å, order 0.03"], "charge_on_the_first_reactants_atoms_e": -0.18}]}], "rates": {"°C": [100, 200, 300, 400], "log10_rate_constant_cm3_per_molecule_and_s": {"ωB97M-V": [-20.7, -19.6, -18.8, -18.2], "PW6B95-D3(BJ)": [-21.5, -20.2, -19.3, -18.7], "PBE0-D3(BJ)": [-20.5, -19.4, -18.6, -18.1], "r²SCAN-D4": [-19.1, -18.3, -17.7, -17.3], "range": [2.4, 1.9, 1.6, 1.4]}, "ωB97M-V_log10_chance_per_collision": [-11.3, -10.2, -9.5, -8.9], "ωB97M-V_limited_at_300_°C_by": "a saddle", "ωB97M-V_tunnelling_factor_at_the_highest_saddle": [1.0, 1.0, 1.0, 1.0]}, "run_times": ["search over shapes, conformers and spins, with the learned potential OrbMol-v2, 2 runs (39 to 45 atoms): 238 to 276 s each on 16 vCPUs (AMD EPYC).", "ωB97X-D3(BJ) relaxations and vibrations, and single points in four functionals, in PySCF, 2 runs (39 to 45 atoms): 4,428 to 8,391 s each on 32 vCPUs (AMD EPYC, Intel Xeon).", "search over shapes, conformers and spins, with the learned potential OrbMol-v2, 2 runs (6 to 12 atoms): 16 to 19 s each on 4 vCPUs (AMD EPYC).", "ωB97X-D3(BJ) relaxations and vibrations, and single points in four functionals, in PySCF, 2 runs (6 to 12 atoms): 35 to 201 s each on 4 vCPUs (AMD EPYC).", "search for a reaction's path, with the learned potential OrbMol-v2 (51 atoms): 5,171 s on 16 vCPUs (AMD EPYC).", "ωB97X-D3(BJ) saddle search and vibrations, and single points in four functionals, in PySCF (51 atoms): 19,410 s on 32 vCPUs (Intel Xeon).", "ωB97X-D3(BJ) relaxation of a complex, its vibrations, and single points in four functionals, in PySCF (51 atoms): 20,807 s on 32 vCPUs (AMD EPYC).", "search for a reaction's path, with the learned potential OrbMol-v2 (51 atoms): 2,817 s on 32 vCPUs (AMD EPYC)."]}